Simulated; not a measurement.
{"film": "amorphous In–Ga oxide (In:Ga = 1:1)", "defect": "one added O", "series": "Added O atoms in amorphous In–Ga oxide (In:Ga = 1:1), from site to site", "method": "Plane-wave PAW DFT in our DFT code, at the one k-point (¼, ¼, ¼) and at the film's own fixed lattice. r²SCAN found the structures, with the middle of a smooth cutoff at 330 eV in the searches and then at 540 eV. HSE06, DD-PBE0 and HISS are single points at those structures, at 510 eV. DD-PBE0 has 1/ε∞ = 0.275 of exact exchange, by the film's calculated ε∞, and HISS is a double range-separated hybrid. An even number of electrons was relaxed without spin, and then tested for a lower magnetic state in r²SCAN, but in the hybrids only at a peroxide's saddles with a narrow gap. \"HSE06, relaxed\" is no single point, but has each structure converged again in HSE06. At each charge DFT relaxed starting structures about the site. Where a first round of those gave a form of the wanted sort, with an even number of electrons, a learned potential proposed more. The lowest form of that sort was taken, which needn't be the lowest in the cell. Where hops were searched, it then settled, step by step, into any lower minimum that it reaches with its charge kept, either over less than 0.2 eV or, if that minimum is no hop away, by a way no higher than its lowest hop. The film wasn't annealed about it. At −2 the added O is an oxide ion like the rest, and is taken to be the one that is left over when all O are matched to the perfect film's sites by the least movement. At 0 two O are bonded, as a peroxide. The first starts lay within about 3.5 Å of the chosen O, and were followed wherever they relaxed to. The charge −1, which has one hole within 4.2 Å of the added O, was searched from their forms. A single hole counts as trapped if two atoms have at least 0.45 of its spin in r²SCAN, by Hirshfeld's moments. r²SCAN tends to spread a hole, and to distort the film too little about it. It may find none where a hybrid would, and the hybrids' single points may bind one too weakly. That, or a missed form, would make the correlation energy U too low. So a hole was also relaxed in HSE06 directly, with the metals pushed back from one O near the defect, and the spin set there. It began from r²SCAN's lowest minimum, or from the form with no hole, and r²SCAN's starts may include its result. In \"HSE06, relaxed\", levels and comparisons between sites take the lower of the two forms, unless that hole went over 4.2 Å away. Where it's over 0.1 eV the lower, those comparisons leave out the other methods' values that involve this charge, as a film's means always do. They leave out those values in every method where HSE06's hole didn't stay at the defect, and r²SCAN's lies over 0.2 eV above one that spread or went elsewhere. A hop moves the defect by over 1.5 Å, or changes which anions are bonded to each other. It keeps its charge all the way, and in r²SCAN has a barrier back of at least 0.15 eV. Ways on which the charge leaves for a band weren't aimed at, and don't count. An oxide ion often moves by pushing on the next, so any O within 3 Å of it may make that move. But where the spare's own place moves no more than 1.5 Å, it's called a rearrangement, and isn't ranked among the ion's hops. A peroxide's paths were searched without spin, so a lower one on which its two holes part would be missed. A hop's barrier is r²SCAN's highest saddle over the start, with no zero-point energy or correction for images. Where it has several, those within 0.1 eV of that one were tested too, and some lower ones, as where its prefactor is large. So was every saddle at which a peroxide's bond is over 1.6 Å long, or shared with a third O, as the hybrids raise those. Its rate adds the waiting time over any of them that lengthens the wait by a quarter or more in some method. An untested one may still be the slowest. A rate is along that one way, and counts no time in any minimum but the start. A hop's end may fall further. A single hop may be undone, so these aren't the activation energies of diffusion. Climbing-image nudged elastic bands (NEBs) ran towards the likeliest neighbouring minima. A saddle was sought at each hump, and any that converged was relaxed down both sides, until saddles, or NEBs with no hump, joined the two ends, or a few rounds had run. The lowest hops found are given, with each sort of end in turn. Rates are from harmonic transition-state theory with quantum modes and no thermal expansion, times Skodje and Truhlar's tunnelling factor for a parabolic barrier. A prefactor is one saddle's rate divided by exp(−barrier/kT), so it includes the zero-point energy, which the barrier leaves out. Every method's rate has r²SCAN's prefactor, in which any other mode within 15 cm⁻¹ of zero counts as 15. The modes are the whole cell's, at the lower cutoff. Structures and charges are r²SCAN's. A way that was still unjoined after a few rounds of NEBs was dropped, unless those put it under every joined hop, in which case more were run. In, Ga and Zn count as bonded to O, F or N within 2.65, 2.35 and 2.5 Å, and to Cl within 0.35 more. Two anions are bonded within 2.1 Å, or 2.3 with Cl. A metal's count of O leaves out an added O₂. Its bond to O is broken or made if it passes that length by 0.15 Å on both sides.", "film's_making": "The film is modelled by 8 cubic, periodic and stoichiometric cells of 180 atoms, with no surface and no hydrogen of their own. A learned potential cooled each from a melt, at 10 K/ps from 1,900 to 700 K, at no pressure. r²SCAN relaxed the cells to zero pressure, though a cube keeps a shear stress of about 1 GPa, and aged them: it put a vacancy (neutral, and +2) or a proton at each O, or a hydride beside each metal atom, relaxed, undid that and relaxed again, and kept any form that was over 0.04 eV lower with no O–O or metal–metal bond. A wider search can still find lower ones. A sputtered or ALD film isn't made so, and its structure may differ.", "known_errors": "At 14 sites of seven such defects in two compositions, r²SCAN's search was repeated with about twice the starts and paths. Two, of F and Cl in an O's place, found lower starts and hadn't ended. Of the others' 14 lowest barriers, eight stayed within 0.05 eV, and six fell, by 3 to 23%, so a lower hop is often missed. Converged again in cells four times as large, in r²SCAN at the lower cutoff, 13 barriers moved by 0.06 eV (root mean square; 4% of their mean), and one of them by about 20%. Another, which moves 26 atoms, didn't converge there. At the same structures, 94 r²SCAN barriers, none of them O₂'s, differed in VASP by 0.05 eV (root mean square; 4% of their mean), and the oxide ion's by 9%. Against the RPA at the same structures, 131 barriers of F, Cl, N₂ and the oxide ion differed by 8% in r²SCAN, 4% in HSE06, 5% in DD-PBE0 and 14% in HISS (root mean squares, over their mean of 1.3 eV). But 31 of a peroxide were on average 5% under the RPA's in r²SCAN, and 28% over it in HSE06, 33% in DD-PBE0 and 55% in HISS. These defects' prefactors weren't tested, and nor was the harmonic approximation.", "lab_check": "We know of no measured barrier or rate that is surely this defect's, so these values are unchecked.", "cell": {"atoms": "In36 Ga36 O108", "side_Å": 13.26, "film's_density_g/cm³": 6.02}, "site": "cell 7, site 116, an O that was chosen at random, apart from its cell's others", "charges": [{"charge": "−2", "start": {"it_is": "an oxide ion", "its_anions": [{"atom": "O", "its_metals_(and_how_many_O_each_has)": "Ga at 1.85 Å (4 O), Ga at 1.93 Å (5 O), In at 2.20 Å (6 O), In at 2.64 Å (6 O)", "Bader_charge_e": -1.34}]}, "other_charges'_lowest_forms,_with_electrons_at_the_conduction_edge": {"0": {"away_Å": 6.1, "over_this_start,_with_that_move_but_no_barrier_eV": {"r²SCAN": 2.02, "HSE06": 2.44, "DD-PBE0": 3.27, "HISS": 3.46, "HSE06, relaxed": 2.48}}, "−1": {"away_Å": 0.4, "over_this_start,_with_that_move_but_no_barrier_eV": {"r²SCAN": 1.42, "HSE06": 1.83, "DD-PBE0": 2.27, "HISS": 2.43, "HSE06, relaxed": 1.82}}}, "search": "64 relaxations at neighbouring places, 40 NEBs and 45 saddles, some of which may be the same", "hops": [{"hop": "the spare oxide ion moves on", "the_spare's_place_moves,_whichever_O_takes_it,_by_Å": 3.91, "saddles_on_the_way": 3, "film's_change": {"furthest_move": "O by 1.69 Å", "move_over_0.5_Å": "4 O and 2 Ga", "bonds_broken": "1 In–O and 4 Ga–O", "bonds_made": "3 In–O and 4 Ga–O"}, "saddle": {"its_unstable_mode_moves_most": "O", "moving_O's_metals": "Ga at 1.88 Å (5 O), In at 2.24 Å (5 O), In at 2.56 Å (6 O)", "atoms_within_3.5_Å_of_the_moving_O_xyz": "O 0.00 0.00 0.00; Ga 1.55 0.12 -1.06; In -1.44 0.50 -1.65; Ga 0.15 -2.31 0.51; In -1.06 2.13 0.93; O 0.37 0.24 -2.58; O 0.82 -1.62 2.05; Ga 0.70 0.16 2.66; O -1.59 -2.43 -0.14; O -0.98 0.94 2.61; O -2.57 1.55 -0.32; O 1.33 -2.52 -1.01; O -0.36 2.88 -1.04; O 2.21 1.89 -1.05; O 3.03 -0.66 -0.08; O 2.23 1.07 2.11", "imaginary_wavenumber_cm⁻¹": 98}, "end": {"it_is": "an oxide ion", "its_anions": [{"atom": "O", "its_metals_(and_how_many_O_each_has)": "In at 2.09 Å (5 O), In at 2.11 Å (6 O), In at 2.13 Å (6 O)", "Bader_charge_e": -1.26}]}, "end_over_the_start_eV": {"r²SCAN": 0.02, "HSE06": 0.14, "DD-PBE0": 0.17, "HISS": 0.35, "HSE06, relaxed": 0.1}, "barrier_eV": {"r²SCAN": 0.61, "HSE06": 0.75, "DD-PBE0": 0.81, "HISS": 1.08, "HSE06, relaxed": 0.74}, "barrier's_range_across_methods": {"eV": 0.47, "percent_of_their_mean": 59}, "zero-point_change_eV": -0.08, "other_saddles_that_slow_it": [{"over_r²SCAN's_highest_eV": {"r²SCAN": -0.04, "HSE06": -0.04, "DD-PBE0": -0.04, "HISS": -0.05}, "imaginary_wavenumber_cm⁻¹": 59, "zero-point_change_eV": -0.07, "prefactor_THz": {"100 °C": 30.0, "250 °C": 22.0, "400 °C": 20.0}}], "rates": {"100 °C": {"prefactor_THz": 91.0, "log10_of_the_rate_per_second": {"r²SCAN": 5.4, "HSE06": 3.5, "DD-PBE0": 2.8, "HISS": -0.8, "HSE06, relaxed": 3.7}, "range_in_decades": 6.2}, "250 °C": {"prefactor_THz": 65.0, "log10_of_the_rate_per_second": {"r²SCAN": 7.6, "HSE06": 6.2, "DD-PBE0": 5.7, "HISS": 3.2, "HSE06, relaxed": 6.3}, "range_in_decades": 4.4}, "400 °C": {"prefactor_THz": 57.0, "log10_of_the_rate_per_second": {"r²SCAN": 8.8, "HSE06": 7.7, "DD-PBE0": 7.3, "HISS": 5.4, "HSE06, relaxed": 7.8}, "range_in_decades": 3.4}}, "notes": ["Its rates count the other saddle given too, while the barrier and the prefactor beside them are those of r²SCAN's highest alone. A height over it is from single points at both saddles, as the search left them, with spin tested only at a narrow gap. Relaxed HSE06 takes HSE06's."]}, {"hop": "the spare oxide ion moves on", "the_spare's_place_moves,_whichever_O_takes_it,_by_Å": 4.14, "saddles_on_the_way": 4, "film's_change": {"furthest_move": "O by 2.30 Å", "move_over_0.5_Å": "8 O, 3 In and 4 Ga", "bonds_broken": "7 In–O and 6 Ga–O", "bonds_made": "5 In–O and 4 Ga–O"}, "saddle": {"its_unstable_mode_moves_most": "O", "moving_O's_metals": "Ga at 1.81 Å (4 O), Ga at 1.86 Å (5 O)", "atoms_within_3.5_Å_of_the_moving_O_xyz": "O 0.00 0.00 0.00; Ga 1.34 1.21 -0.04; Ga -0.81 -0.48 -1.61; O 0.00 -2.30 -1.36; O -2.06 -0.75 1.67; O -1.19 1.33 -2.17; O 1.74 1.39 1.75; In -0.01 0.80 2.75; O 2.47 0.62 -1.32; O 0.46 2.83 -0.33; Ga -1.27 2.57 -0.89; O -2.57 -1.09 -1.26; In 1.83 -2.43 -0.47; Ga -2.53 -1.96 0.38; O 1.43 -2.77 1.56", "imaginary_wavenumber_cm⁻¹": 62}, "end": {"it_is": "an oxide ion", "its_anions": [{"atom": "O", "its_metals_(and_how_many_O_each_has)": "Ga at 1.91 Å (4 O), In at 2.14 Å (5 O), In at 2.16 Å (6 O)", "Bader_charge_e": -1.28}]}, "end_over_the_start_eV": {"r²SCAN": 0.64, "HSE06": 0.62, "DD-PBE0": 0.64, "HISS": 0.68, "HSE06, relaxed": 0.59}, "barrier_eV": {"r²SCAN": 1.0, "HSE06": 1.01, "DD-PBE0": 1.04, "HISS": 1.11, "HSE06, relaxed": 1.0}, "barrier's_range_across_methods": {"eV": 0.11, "percent_of_their_mean": 11}, "zero-point_change_eV": -0.04, "other_saddles_that_slow_it": [{"over_r²SCAN's_highest_eV": {"r²SCAN": -0.26, "HSE06": -0.24, "DD-PBE0": -0.23, "HISS": -0.12}, "imaginary_wavenumber_cm⁻¹": 94, "zero-point_change_eV": -0.03, "prefactor_THz": {"100 °C": 22.0, "250 °C": 19.0, "400 °C": 18.0}}], "rates": {"100 °C": {"prefactor_THz": 560.0, "log10_of_the_rate_per_second": {"r²SCAN": 1.2, "HSE06": 1.1, "DD-PBE0": 0.7, "HISS": -0.4, "HSE06, relaxed": 1.3}, "range_in_decades": 1.7}, "250 °C": {"prefactor_THz": 540.0, "log10_of_the_rate_per_second": {"r²SCAN": 5.1, "HSE06": 4.9, "DD-PBE0": 4.7, "HISS": 3.6, "HSE06, relaxed": 5.1}, "range_in_decades": 1.5}, "400 °C": {"prefactor_THz": 530.0, "log10_of_the_rate_per_second": {"r²SCAN": 7.1, "HSE06": 7.0, "DD-PBE0": 6.8, "HISS": 5.8, "HSE06, relaxed": 7.1}, "range_in_decades": 1.3}}, "notes": ["Its rates count the other saddle given too, while the barrier and the prefactor beside them are those of r²SCAN's highest alone. A height over it is from single points at both saddles, as the search left them, with spin tested only at a narrow gap. Relaxed HSE06 takes HSE06's.", "Much of the cell rearranges on the way, so its barrier and prefactor may depend strongly on the cell's size."]}], "barriers_of_the_other_hops_that_were_found,_in_r²SCAN_at_the_lower_cutoff_eV": [1.25, 1.4, 1.69, 2.19, 2.43], "notes": ["While its hops were searched, it settled 0.57 eV under the first search's lowest form, in r²SCAN, and they start from there.", "r²SCAN's search also met a minimum 0.44 eV under the start, with the defect 3.9 Å away and 16 of the atoms moved by over 0.5 Å. That may be a gain of the film's own."]}, {"charge": "0", "start": {"it_is": "a peroxide ion", "bonds": ["O–O at 1.507 Å"], "its_anions": [{"atom": "O", "its_metals_(and_how_many_O_each_has)": "Ga at 2.00 Å (6 O), In at 2.16 Å (6 O)", "Bader_charge_e": -0.74}, {"atom": "O", "its_metals_(and_how_many_O_each_has)": "In at 2.22 Å (5 O), In at 2.34 Å (6 O), In at 2.53 Å (6 O)", "Bader_charge_e": -0.72}]}, "other_charges'_lowest_forms,_with_electrons_at_the_conduction_edge": {"−1": {"away_Å": 6.1, "over_this_start,_with_that_move_but_no_barrier_eV": {"r²SCAN": -0.6, "HSE06": -0.6, "DD-PBE0": -1.0, "HISS": -1.03, "HSE06, relaxed": -0.66}}, "−2": {"away_Å": 6.1, "over_this_start,_with_that_move_but_no_barrier_eV": {"r²SCAN": -2.02, "HSE06": -2.44, "DD-PBE0": -3.27, "HISS": -3.46, "HSE06, relaxed": -2.48}}}, "search": "36 relaxations at neighbouring places, 25 NEBs and 30 saddles, some of which may be the same", "hops": [{"hop": "the O–O bond passes to another pair of O", "saddles_on_the_way": 1, "film's_change": {"furthest_move": "O by 1.17 Å", "move_over_0.5_Å": "1 O", "bonds_broken": "1 Ga–O"}, "saddle": {"its_unstable_mode_moves_most": "O", "bonds": ["O–O at 1.853 Å", "O–O at 2.009 Å"], "its_anions": [{"atom": "O", "its_metals_(and_how_many_O_each_has)": "Ga at 1.86 Å (4 O), Ga at 1.87 Å (4 O)", "Bader_charge_e": -1.05}, {"atom": "O", "its_metals_(and_how_many_O_each_has)": "Ga at 1.97 Å (5 O), In at 2.30 Å (6 O)", "Bader_charge_e": -0.7}, {"atom": "O", "its_metals_(and_how_many_O_each_has)": "In at 2.19 Å (5 O), In at 2.20 Å (6 O), In at 2.35 Å (6 O)", "Bader_charge_e": -1.06}], "moving_O's_metals": "Ga at 1.97 Å (5 O), In at 2.30 Å (6 O)", "atoms_within_3.5_Å_of_the_moving_O_xyz": "O 0.00 0.00 0.00; O -0.75 1.33 1.05; Ga 1.56 1.18 -0.25; O 0.89 -1.34 -1.21; In -0.21 -2.24 0.48; O 0.85 1.59 -1.98; O 1.87 1.19 1.70; In 0.07 -0.13 -2.83; In -2.75 -0.31 -0.82; Ga -0.31 1.12 2.86; O -2.17 -2.26 -0.27; Ga -1.65 2.68 0.13; O 1.40 -2.20 1.79; O -2.52 1.77 -1.18; O 3.20 0.44 -0.75; O -1.90 -0.75 -2.69; Ga 2.12 -0.52 2.59", "imaginary_wavenumber_cm⁻¹": 296}, "end": {"it_is": "a peroxide ion", "bonds": ["O–O at 1.485 Å"], "its_anions": [{"atom": "O", "its_metals_(and_how_many_O_each_has)": "Ga at 1.93 Å (4 O), Ga at 1.93 Å (4 O)", "Bader_charge_e": -0.78}, {"atom": "O", "its_metals_(and_how_many_O_each_has)": "Ga at 2.04 Å (5 O), In at 2.49 Å (6 O)", "Bader_charge_e": -0.68}]}, "end_over_the_start_eV": {"r²SCAN": 0.36, "HSE06": 0.4, "DD-PBE0": 0.41, "HISS": 0.45, "HSE06, relaxed": 0.14}, "barrier_eV": {"r²SCAN": 0.77, "HSE06": 1.14, "DD-PBE0": 1.21, "HISS": 1.46, "HSE06, relaxed": 1.14}, "barrier's_range_across_methods": {"eV": 0.69, "percent_of_their_mean": 60}, "zero-point_change_eV": -0.03, "rates": {"100 °C": {"prefactor_THz": 9.7, "log10_of_the_rate_per_second": {"r²SCAN": 2.6, "HSE06": -2.5, "DD-PBE0": -3.3, "HISS": -6.7, "HSE06, relaxed": -2.4}, "range_in_decades": 9.3}, "250 °C": {"prefactor_THz": 8.4, "log10_of_the_rate_per_second": {"r²SCAN": 5.5, "HSE06": 1.9, "DD-PBE0": 1.3, "HISS": -1.1, "HSE06, relaxed": 1.9}, "range_in_decades": 6.6}, "400 °C": {"prefactor_THz": 7.8, "log10_of_the_rate_per_second": {"r²SCAN": 7.1, "HSE06": 4.3, "DD-PBE0": 3.8, "HISS": 2.0, "HSE06, relaxed": 4.4}, "range_in_decades": 5.1}}}], "barriers_of_the_other_hops_that_were_found,_in_r²SCAN_at_the_lower_cutoff_eV": [0.99, 1.39, 1.67, 1.88, 2.02], "notes": ["In r²SCAN, HSE06, DD-PBE0, HISS and relaxed HSE06, another charge's lowest form lies under the top of every hop that was found, so it may sooner change its charge in a film that has free electrons. Doing so in place may take more."]}], "note_on_the_runs": "A run of rough relaxations has up to four, with the time of all and the steps of the longest.", "run_times": ["rough r²SCAN relaxations of a search, in our DFT code, 27 runs (181 atoms): 373 to 3,789 s each on 4 vCPUs (AMD EPYC, Intel Xeon).", "rough r²SCAN bands, with their saddles and descents, in our DFT code, 65 runs (181 atoms): 240 to 6,566 s each on 4 vCPUs (AMD EPYC, Intel Xeon).", "r²SCAN saddle search and single point, in our DFT code, 3 runs (181 atoms): 372 to 615 s each on 8 vCPUs (Intel Xeon).", "single points in HSE06, DD-PBE0, HISS, with the search for lower states, in our DFT code, 6 runs (181 atoms): 40 to 65 s each on one H100.", "HSE06 saddle search and single point, in our DFT code, 3 runs (181 atoms): 29 to 82 s each on one H100.", "r²SCAN relaxation and single point, in our DFT code, 3 runs (181 atoms): 235 to 598 s each on 8 vCPUs (AMD EPYC, Intel Xeon).", "HSE06 relaxation and single point, in our DFT code, 3 runs (181 atoms): 24 to 31 s each on one H100.", "the whole cell's rough r²SCAN force constants, by finite differences, in our DFT code, 7 runs (181 atoms): 198 to 233 s each on one H100.", "single points in r²SCAN, HSE06, DD-PBE0, HISS, with the search for lower states, in our DFT code, 4 runs (181 atoms): 40 to 45 s each on one H100."]}